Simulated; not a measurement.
{"step": "Ni(acac)* → Ni* + acac*", "abbreviations": {"acac": "acetylacetonate, C5H7O2"}, "face": "Ni₂Al₃(10-11)", "method": "r²SCAN+rVV10 single points in two plane-wave PAW programs, our DFT code and VASP 6.6.1 (at 600 eV, mostly on its GW or hard potentials, with real-space projectors and from a rough start in RPBE), on a saddle and the minima on its two sides, as rev-vdW-DF2 made them from a learned potential's path. They share the slab of 90 atoms, the k-mesh and the smearing. Both values are without spin, so that they can be compared. rev-vdW-DF2 found no moment at the saddle, though r²SCAN may have a lower, magnetic state. The minima needn't be the lowest states of the reactants and products, and a star marks what is adsorbed. This tests the programs, and says nothing of the functional's own error.", "bonded": {"before": "Ni to 4 Al; O to 1 Al (×2)", "top": "Ni to 4 Al; O to 2 Al; O to 1 Al", "after": "Ni to 4 Al; O to 2 Al (×2)"}, "top_above_the_minimum_before_it_eV": {"our DFT code": 0.341, "VASP": 0.341, "difference": "0.000 eV, 0.0% of their mean size"}, "top_above_the_minimum_after_it_eV": {"our DFT code": 0.035, "VASP": 0.044, "difference": "0.009 eV, of values near zero"}, "run_times": ["r²SCAN+rVV10 single point on a slab in our DFT code, with a search for lower electronic states, 3 runs (105 atoms): 129 to 524 s each on 16 vCPUs (AMD EPYC, Intel Xeon)."]}